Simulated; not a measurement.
{"formula": "Ba3Mg20In14", "space_group": "Pm-3m", "property": "orbital make-up of the electronic states", "method": {"name": "r²SCAN, with Löwdin's projections of the states", "program": "our DFT code", "known_error": "In our tests on 61 crystals, our DFT code and VASP agreed within 0.05 eV on a centre and 1 point on a share nine times in ten, but another choice of orbitals often changes a share by 10 to 60% of itself, and typically moves a centre by 0.1 eV, or by 0.3 for an early metal's d and 0.7 for a metal's p."}, "notes": ["Our DFT code projects the states on free atoms' orbitals, made orthogonal by Löwdin's method, and our own script averages over energy, so counts and shares are approximate.", "A shell's centre is the mean energy of the middle 80% of its filled states, over all its element's atoms, and its marks are the means around their 10% and 90% points. Its count includes its share of the bonds, so a formally empty shell has one too.", "Energies are from the Fermi level, and states are counted down to −17 eV. A shell may have gaps between its marks, so its centre is a mean and needn't be a level. Weight in a distant band can pull a mark far out, and the centre too.", "Densities of states are of both spins, and are converged to about 5%, except beside narrow peaks and in dips. Those at the Fermi level are averaged over about 0.1 eV, so beside a steep edge they take in its tail.", "The rest of the states lies in shells that aren't named, such as most elements' outer s, or in no orbital, as between the atoms. Most metals' empty p shells aren't projected on, so their neighbours' counts and shares take in part of that weight.", "The empty d shell of Ba is projected on for the shares, and not for the counts.", "The d shell of Ba is wide enough to take in part of the neighbours' states, so its weight at the Fermi level can be too high.", "These states are calculated without spin–orbit coupling, which would split Ba 5p and In 5p."], "structure": {"cell": {"a": 9.762}, "sites": [["Ba", "3c", 0, 0.5, 0.5], ["Mg", "8g", 0.3244, 0.3244, 0.3244], ["Mg", "12i", 0, 0.2327, 0.2327], ["In", "1a", 0, 0, 0], ["In", "1b", 0.5, 0.5, 0.5], ["In", "12j", 0.5, 0.1512, 0.1512]], "relaxed_in": "r²SCAN", "starting_structure": "a guess, made by putting other elements into another crystal's structure, and relaxing or resizing it with learned potentials"}, "values": {"filled_shells": {"Ba 5p": {"electrons_per_atom": 6.0, "centre_eV": -14.3, "lower_mark_eV": -14.4, "upper_mark_eV": -14.2}, "In 5s": {"electrons_per_atom": 1.4, "centre_eV": -6.0, "lower_mark_eV": -8.2, "upper_mark_eV": -2.4}, "In 5p": {"electrons_per_atom": 3.3, "centre_eV": -2.52, "lower_mark_eV": -5.7, "upper_mark_eV": -0.7}}, "states_at_the_fermi_level_per_eV_per_atom": 0.38, "mean_states_per_eV_per_atom_in_ranges_from_the_fermi_level": {"−1.5 to 0 eV": 0.33, "−0.3 to 0 eV": 0.31, "0 to 0.3 eV": 0.26, "0 to 1.5 eV": 0.44}, "shares_at_the_fermi_level_percent": {"In 5p": 44, "Ba 5d": 13, "In 5s": 6, "the rest": 37}, "states_at_the_fermi_level_per_eV_per_atom_of_its_element": {"Ba 5d": 0.6, "In 5s": 0.065, "In 5p": 0.44}}, "ground_state": {"method": "r²SCAN", "program": "our DFT code", "energy_above_hull_meV_per_atom": 0, "magnetic_order": "none"}, "notes_on_the_results": {"notes": ["Within 1.5 eV of the Fermi level the density of states, per eV and atom and averaged over about 0.1 eV, is highest (0.66) at +1.15 eV. Within 1.5 eV of the Fermi level it is lowest (0.21) at +0.25 eV."]}, "run_times": {"this_property": ["Our DFT code, r²SCAN single point with density of states, 2 runs (37 atoms, 4×4×4 k-mesh, 7×7×7 k-mesh for the density of states): 62 to 92 s each on 16 vCPUs (Intel Xeon).", "Of these, the runs added for the analysis of the shells (methods run: r²SCAN) used 17 vCPU-minutes.", "Of these, the runs added for the analysis of the Fermi level (methods run: r²SCAN) used 25 vCPU-minutes.", "A calculation may also rest on runs that weren't added for it."]}}